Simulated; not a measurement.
{"formula": "Y3SbO3", "space_group": "C2/m", "property": "Bader charges", "method": {"name": "r²SCAN, with Bader's analysis of the density", "program": "our DFT code", "known_error": "In our tests on over 100 crystals, our DFT code's and VASP's mean charges of an element differed by 0.01 e in the median, and by about 0.3 e at most, in perchlorates, where our DFT code's match a calculation with all the electrons."}, "notes": ["Sites are numbered by element in the order of the structure's list, and are given only where an element's atoms differ by 0.05 e or more.", "A Bader charge is not an oxidation state: in a salt it's usually smaller, and in an alloy it also counts how the atoms share the space.", "Our own script averages the atoms' charges, and gives any maximum of the density on a bond between two like atoms of a non-metal or metalloid to those atoms.", "The values leave out spin–orbit coupling."], "values": {"mean_charges_e": {"Y": 2.08, "Sb": -1.79, "O": -1.48}, "charges_of_unlike_sites_e": {"O1": -1.48, "O2": -1.45, "O3": -1.51}, "mean_basin_volumes_Å3": {"Y": 14.1, "Sb": 40.5, "O": 15.6}}, "structure": {"cell": {"a": 13.067, "b": 3.856, "c": 11.702, "beta": 118.43}, "sites": [["Y", "4i", 0.1204, 0, 0.4419], ["Y", "4i", 0.1285, 0, 0.9009], ["Y", "4i", 0.3431, 0, 0.793], ["Sb", "4i", 0.3813, 0, 0.3189], ["O", "4i", 0.0629, 0, 0.1924], ["O", "4i", 0.3108, 0, 0.5913], ["O", "4i", 0.3363, 0, 0.9851]], "relaxed_in": "r²SCAN", "starting_structure": "a guess, made by putting other elements into another crystal's structure, and relaxing or resizing it with learned potentials"}, "ground_state": {"method": "r²SCAN", "program": "our DFT code", "energy_above_hull_meV_per_atom": 39, "magnetic_order": "none"}, "notes_on_the_results": {"notes": ["The remaining notes are on the crystal's structure and ground state.", "At its size, the gap in r²SCAN is typically 20 to 40% too narrow, by our tests, and can be under half the real one."]}, "run_times": {"this_property": ["Our DFT code, r²SCAN single point with Bader charges (14 atoms, 160 k-points): 9 s on 16 vCPUs (AMD EPYC)."]}}